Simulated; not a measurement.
{"material": "Fm-3m PrH₂(111) on I4₁22 CdAs₂(100)", "family": "metals on semiconductors and insulators", "design": {"substrate": "CdAs2", "film": "PrH2", "fit": 1}, "method": "Our DFT code. r²SCAN+rVV10 with PAW at 480 eV and a dipole correction, on two stoichiometric slabs that meet at one interface, in vacuum. A metal's slab is about 12 Å thick, and another's about 18 to 22 Å, or less in the densest crystals. The learned potential PET-MAD, with D3, thins the strained film, relaxes each slab's far face, and searches the placings of a few stored endings. It moves a magnetic metal, and some other magnets, only as a whole, and those thin as a usual metal does. For up to three pairs of endings, DFT then relaxes up to 6 Å on each side of the interface, with the rest of the film rigid, and the same atoms of each slab alone. The values are those of the pair with the highest work of separation less the cost of its two cuts, which is the potential's less what the bare slabs gain in DFT. Band edges are the unstrained bulk crystals' in HSE06, plus spin–orbit shifts from r²SCAN in VASP where an element is as heavy as Cu (in a magnet, only with Se, Br, Te or I). They are lined up by the atoms' potentials in each slab's middle, and followed to the interface along any field there. Where a metal's carriers enter r²SCAN's own bands, they are read just behind the relaxed atoms. The crystals were relaxed once beforehand in VASP's r²SCAN+rVV10, and PET-MAD ranked their faces.", "check_against_measurements": {"summary": "The barriers were compared with published measurements on 249 pairs, whatever face was measured and with a pair's two barriers related by its measured gap, and were 0.45 eV off for electrons and 0.53 for holes (root mean square), with the largest misses on wide gaps. Their differences between two substrates under one metal beat predicting none, though for electrons only narrowly without the gaps of over 5 eV, but those between two metals on one substrate didn't: they were 0.44 eV off against 0.38, though 70% of those measured at 0.2 eV or more had the right sign. The works were compared with those of 62 pairs, mostly from liquid drops on ceramics or glass and then raised by 28% (the median by which the solid metals' calculated surface energies exceed their liquids' measured surface tensions), and were 0.76 J/m² too high on average, most of all on nitrides, SiC and diamond, and their differences were worse than predicting none (1.04 against 0.54 J/m²). The dipole is unchecked. Where two metals' barriers were calculated to differ by 0.65 eV or more, the measured difference was typically a third of that, so a ranking of metals is the calculation's, and may not hold in real contacts. The 25 electron barriers that were calculated at 0.6 eV or less, with 1.5 eV or more for holes, were 0.5 eV too low on average. About a fifth of the library was added after this comparison: most of its magnets, ordered alloys and semimetals, every crystal of over 24 atoms, and those with Pr, Nd or a noble gas. Eleven electron barriers with those metals, seven of them Cr's, were then 0.77 eV off, or 0.43 without Cr on BN, which was 2.2 eV too low. Three more were stopped unfinished.", "properties": {"electron barrier": {"bar": "missed, with an error in a change of substrate of 0.63 eV, against a bar of 0.40 and 1.31 for predicting no change", "least_change_taken_as_resolved": "0.65 eV"}, "hole barrier": {"bar": "missed, with an error in a change of substrate of 0.80 eV, against a bar of 0.40 and 1.71 for predicting no change", "least_change_taken_as_resolved": "0.8 eV"}}, "failed": {"a barrier's change between two metals on one substrate": "an error of 0.44 eV, against a bar of 0.40 and 0.38 for predicting no change", "work of separation": "an error in a change of 1.04 J/m², against a bar of 0.45 and 0.54 for predicting no change"}}, "known_limit": "Against measurements of liquid metals on crystals with a gap, this method's works of separation did worse than predicting no change. They are those of ideal, clean faces, and can be many times the measured ones, above all on diamond, SiC and nitrides. Our DFT code often warns that a k-mesh, which is shifted off Γ, lacks the crystal's symmetry. For 107 bulk crystals with that warning, the HSE06 gaps were within 0.1 eV of VASP's. Its effect on the slabs is untested.", "no_result": "In the learned potential PET-MAD the two crystals' atoms mix at once, so the search found no abrupt interface.", "run_times": ["r²SCAN+rVV10 potentials and edges of a bulk crystal in our DFT code (6 atoms): 7 s on 16 vCPUs (AMD EPYC).", "HSE06 band edges of a bulk crystal in our DFT code (6 atoms): 24 s on 16 vCPUs (AMD EPYC)."]}